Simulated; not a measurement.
{"series": "Adsorption of CHx on Si(100)-(2×1), with one Cl on each dimer atom", "what_changes": "the number of H", "about": "These values are gathered from the members' own records, and the series may have further members that aren't given here. A pair of members is compared in the methods that have both. The methods disagree on it if two put it in opposite orders, each by more than any stated margin, and it's otherwise too close to tell if one is within that margin. Signs are counted likewise. A percentage is null where the mean size is within the margin. Agreement between methods doesn't show that they're right.", "quantities": [{"quantity": "adsorption energy, in eV", "methods_and_checks": ["Plane-wave PAW DFT, with one adsorbate in a periodic slab's cell. A learned potential proposed the poses, r²SCAN+rVV10 relaxed the best, and the other functionals took its lowest structure, which they relaxed again on metals and left as it was elsewhere, so another form may be lower in them. Each value is for the lowest structure found in which the adsorbate stays whole, counted from the clean slab and the free adsorbate, and is negative for binding. A member that reacted in every start, or in effect in its lowest structure, is missing. Reactions weren't searched for and no barrier was calculated, so a member with no remark on a lower product may be only metastable too. Members can also differ in their cell, as each one's coverage shows, and unlike surfaces in their slab's thickness and in how fully they're ended."], "members": [{"member": "CH2", "note": "0.8 per nm²; C bonded to the surface's Si at 1.94 Å; the search also met a lower product of a reaction, at -4.76 eV in r²SCAN+rVV10; its class is unchecked against measurements; its own record has a doubt", "r²SCAN+rVV10": -1.66, "rev-vdW-DF2": -2.05, "RPBE-D3": -1.69, "HSE06-D3": -1.86, "ωB97M-V": -1.92}, {"member": "CH3", "note": "0.8 per nm²; C bonded to the surface's Si at 1.88 Å, with 1 Si–Si and 1 Si–Cl bonds of the slab opened; its class is unchecked against measurements", "r²SCAN+rVV10": -0.77, "rev-vdW-DF2": -0.93, "RPBE-D3": -0.72, "HSE06-D3": -0.87, "ωB97M-V": -0.87}, {"member": "CH4", "note": "0.8 per nm²; no bond to the surface; its class is unchecked against measurements", "r²SCAN+rVV10": -0.11, "rev-vdW-DF2": -0.1, "RPBE-D3": -0.11, "HSE06-D3": -0.12, "ωB97M-V": -0.12}], "agreement": {"margin": 0.05, "all methods": {"on_each_member's_sign": {"agree": 3, "disagree": 0}, "on_each_pair's_order": {"agree": 3, "disagree": 0}}, "rev-vdW-DF2 against r²SCAN+rVV10": {"on_each_member's_sign": {"agree": 3, "disagree": 0}, "on_each_pair's_order": {"agree": 3, "disagree": 0}, "mean_difference": -0.18, "mean_absolute_difference_as_percent_of_the_mean_size": 22.0, "mean_absolute_difference_in_changes_between_members_as_percent_of_their_mean_size": 25.8}, "RPBE-D3 against r²SCAN+rVV10": {"on_each_member's_sign": {"agree": 3, "disagree": 0}, "on_each_pair's_order": {"agree": 3, "disagree": 0}, "mean_difference": 0.00667, "mean_absolute_difference_as_percent_of_the_mean_size": 3.1, "mean_absolute_difference_in_changes_between_members_as_percent_of_their_mean_size": 5.2}, "HSE06-D3 against r²SCAN+rVV10": {"on_each_member's_sign": {"agree": 3, "disagree": 0}, "on_each_pair's_order": {"agree": 3, "disagree": 0}, "mean_difference": -0.103, "mean_absolute_difference_as_percent_of_the_mean_size": 12.2, "mean_absolute_difference_in_changes_between_members_as_percent_of_their_mean_size": 12.3}, "ωB97M-V against r²SCAN+rVV10": {"on_each_member's_sign": {"agree": 3, "disagree": 0}, "on_each_pair's_order": {"agree": 3, "disagree": 0}, "mean_difference": -0.123, "mean_absolute_difference_as_percent_of_the_mean_size": 14.6, "mean_absolute_difference_in_changes_between_members_as_percent_of_their_mean_size": 16.1}}}]}